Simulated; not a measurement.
{"formula": "Ca2InF7", "space_group": "P2_1/c", "property": "orbital make-up of the electronic states", "method": {"name": "r²SCAN, with Löwdin's projections of the states", "program": "our DFT code", "known_error": "In our tests on 61 crystals, our DFT code and VASP agreed within 0.05 eV on a centre and 1 point on a share nine times in ten, but another choice of orbitals often changes a share by 10 to 60% of itself, and typically moves a centre by 0.1 eV, or by 0.3 for an early metal's d and 0.7 for a metal's p."}, "notes": ["Our DFT code projects the states on free atoms' orbitals, made orthogonal by Löwdin's method, and our own script averages over energy, so counts and shares are approximate.", "A shell's centre is the mean energy of the middle 80% of its filled states, over all its element's atoms, and its marks are the means around their 10% and 90% points. Its count includes its share of the bonds, so a formally empty shell has one too.", "What a shell has below the lowest energy that is counted, as in the 2s bands of N, O and F, is left out, so its count can be short.", "Energies are from the valence-band top, and states are counted down to −12 eV, or −17 for In 5s. A shell may have gaps between its marks, so its centre is a mean and needn't be a level. Weight in a distant band can pull a mark far out, and the centre too.", "The shares of the highest filled and the lowest empty state are means over any states that are degenerate with them. Those within 0.3 eV can differ, since a flatter band nearby can outweigh that state.", "The empty d shell of Ca is projected on for the shares, and not for the counts.", "The d shell of Ca is wide enough to take in part of the neighbours' states, so its weight in the filled states can be too high.", "These states are calculated without spin–orbit coupling, which would split In 5p.", "The remaining notes are on the crystal's structure and ground state.", "The gap of a halide in r²SCAN is typically 25 to 35% too narrow, by our tests."], "caution": "Some of these results are doubtful; see the notes after them.", "structure": {"cell": {"a": 5.29, "b": 11.753, "c": 7.967, "beta": 90.66}, "sites": [["Ca", "4e", 0.2295, 0.0625, 0.3252], ["Ca", "4e", 0.2292, 0.722, 0.4439], ["In", "4e", 0.2803, 0.1258, 0.7882], ["F", "4e", 0.0017, 0.2419, 0.3096], ["F", "4e", 0.0057, 0.1036, 0.5821], ["F", "4e", 0.1846, 0.5453, 0.2936], ["F", "4e", 0.2085, 0.1461, 0.0443], ["F", "4e", 0.3504, 0.5729, 0.6246], ["F", "4e", 0.5, 0.2224, 0.2952], ["F", "4e", 0.4977, 0.1028, 0.5686]], "relaxed_in": "r²SCAN", "starting_structure": "a guess, made by putting other elements into another crystal's structure, and relaxing or resizing it with learned potentials"}, "values": {"filled_shells": {"In 5s": {"electrons_per_atom": 0.4, "centre_eV": -4.1, "lower_mark_eV": -4.3, "upper_mark_eV": -3.5}, "In 5p": {"electrons_per_atom": 0.5, "centre_eV": -2.56, "lower_mark_eV": -3.0, "upper_mark_eV": -1.4}, "F 2p": {"electrons_per_atom": 5.7, "centre_eV": -1.37, "lower_mark_eV": -3.0, "upper_mark_eV": -0.3}}, "shares_within_0.3_eV_of_the_valence_band_top_percent": {"F 2p": 98, "Ca 3d": 1, "the rest": 1}, "shares_within_0.3_eV_of_the_conduction_band_bottom_percent": {"In 5s": 42, "F 2p": 12, "Ca 3d": 1, "In 5p": 1, "the rest": 44}, "shares_of_the_highest_filled_state_percent": {"F 2p": 99, "the rest": 1}, "shares_of_the_lowest_empty_state_percent": {"In 5s": 40, "F 2p": 10, "Ca 3d": 1, "the rest": 49}}, "ground_state": {"method": "r²SCAN", "program": "our DFT code", "energy_above_hull_meV_per_atom": 3, "magnetic_order": "none"}, "notes_on_the_results": {"notes": ["The rest of the states lies in shells that aren't named, such as most elements' outer s, or in no orbital, as between the atoms. At the conduction-band bottom it is so large that the named shells are a poor description. Most metals' empty p shells aren't projected on, so their neighbours' counts and shares take in part of that weight."]}, "run_times": {"this_property": ["Our DFT code, r²SCAN single point with density of states, 2 runs (40 atoms, 60 k-points, 385-point k-mesh for the density of states): 96 s to 1.7 min each on 16 vCPUs (AMD EPYC).", "Of these, the runs added for the analysis of the shells (methods run: r²SCAN) used 26 vCPU-minutes.", "Of these, the runs added for the analysis of the band edges (methods run: r²SCAN) used 27 vCPU-minutes.", "A calculation may also rest on runs that weren't added for it."]}}